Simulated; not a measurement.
{"material": "R-3m CuRhO₂(01-12) on Fm-3m GeTe(100)", "family": "junctions of semiconductors and insulators", "design": {"substrate": "GeTe Fm-3m", "film": "CuRhO2", "fit": 1}, "method": "One abrupt interface between two stoichiometric slabs in vacuum, at 0 K, with the film strained to the substrate. Indices are on the axes of each space group's standard setting. Each crystal was relaxed beforehand in r²SCAN+rVV10 in VASP. The learned potential PET-MAD ranked its faces and endings, and with D3 chose the arrangement, and but for magnetic metals and some other magnets set the film's thinning and inner displacements and each slab's far face, which DFT holds as they are. r²SCAN+rVV10 in our DFT code (PAW, 480 eV, dipole correction) relaxed up to 6 Å on each side of the interface, and the same atoms of each slab alone, for up to three pairs of endings. The values are those of the pair with the highest work of separation less the cost of its two cuts, which is the potential's less what the bare slabs gain in DFT. Band edges are those of the unstrained bulk crystals in HSE06, plus any spin–orbit shift from r²SCAN in VASP, lined up by the atoms' potentials in each slab's middle, and followed to the interface along any field there.", "check_against_measurements": {"summary": "The valence offsets were compared with published measurements on 103 pairs, whatever face was measured, and the conduction offsets on 40, many of them derived from measured gaps. They were 0.91 and 0.93 eV off (root mean square). Half of the valence offsets were within 0.38 eV, but 19 missed by over 1 eV, and the worst by 3.9 eV. Sorted afterwards, those with a face that is said to be made neutral by a partly filled plane, or with a warning of a field, did no better than predicting no change, and those with a gap of over 6 eV were about 1.2 eV off. The work and the dipole are unchecked. About a fifth of the library was added after this comparison: most of its magnets, ordered alloys and semimetals, every crystal of over 24 atoms, and those with Pr, Nd or a noble gas.", "properties": {"valence offset": {"bar": "missed, with a mean error in a change of 0.92 eV, against a bar of 0.35 and 1.76 for predicting no change", "least_change_taken_as_resolved": "0.95 eV"}, "conduction offset": {"bar": "missed, with a mean error in a change of 0.70 eV, against a bar of 0.35 and 1.42 for predicting no change", "least_change_taken_as_resolved": "0.95 eV"}}}, "known_limit": "Our DFT code often warns that a k-mesh, which is shifted off Γ, lacks the crystal's symmetry. For 107 bulk crystals with that warning, the HSE06 gaps were within 0.1 eV of VASP's. Its effect on the slabs is untested.", "warnings": ["Spin–orbit coupling may close or invert GeTe's gap, which these edges don't allow for, so they may be out by a few tenths of an eV.", "Nothing tests how far the two crystals would react in time, or whether this interface could be grown. Other faces, endings or oxygen contents can give very different values."], "caution": "Some of these results are doubtful; see the notes after them.", "substrate": {"formula": "GeTe", "space_group": "Fm-3m", "lattice_lengths_A": [5.945, 5.945, 5.945], "face": "(100)", "cells_in_the_ending": 1, "outer_planes_before_relaxing": "GeTe, GeTe at 3.0 Å", "on_the_relaxed_bare_face": "each element's outermost atom lies at a depth of 0.0 Å for Te and 0.2 Å for Ge", "hse06_gap_eV": 0.28, "r2scan_rvv10_gap_without_spin_orbit_coupling_eV": 0.12, "spin_orbit_coupling_included": true, "bare_ionisation_energy_eV": 4.33, "bare_electron_affinity_eV": 4.04}, "film": {"formula": "CuRhO2", "space_group": "R-3m", "lattice_lengths_A": [3.072, 3.072, 17.074], "face": "(01-12)", "cells_in_the_ending": 1, "outer_planes_before_relaxing": "O, CuRh at 0.5 Å, O at 1.1 Å, O at 2.5 Å", "on_the_relaxed_bare_face": "each element's outermost atom lies at a depth of 0.0 Å for O, 0.5 Å for Rh and 0.7 Å for Cu", "note": "The lattice lengths are the unstrained crystal's, and the bare levels the strained film's.", "hse06_gap_eV": 2.29, "r2scan_rvv10_gap_without_spin_orbit_coupling_eV": 1.0, "spin_orbit_coupling_included": true, "bare_ionisation_energy_eV": 5.87, "bare_electron_affinity_eV": 3.58}, "fit": "2 cells of CuRhO₂(01-12) on 2 of GeTe(100), with [2-1-10] along [001], in 35.3 Å² and 104 atoms; the film is strained by −0.3% and −3.2% in the plane and +1.6% along its normal", "values": {"valence_offset_eV": -1.0, "conduction_offset_eV": 1.01, "work_of_separation_J_per_m2": 1.44, "shortest_distance_across_A": 1.97, "interface_dipole_eV": 0.54, "alignment": "straddling (type I), with the lower conduction edge in GeTe and the higher valence edge in GeTe"}, "standard_errors": {}, "definitions": {"valence_offset_eV": "The film's valence edge less the substrate's.", "conduction_offset_eV": "The film's conduction edge less the substrate's.", "work_of_separation_J_per_m2": "The energy to part the interface into two relaxed slabs, with the film still strained.", "shortest_distance_across_A": "The shortest distance between an atom of the substrate and one of the film.", "interface_dipole_eV": "How far joining raises the film's levels against the substrate's, from where a common vacuum level puts them."}, "search": ["the learned potential PET-MAD, with D3's dispersion, relaxed 32 placings, and has a work of separation of 1.43 J/m² for this one", "GeTe ends, before relaxing and in one cell of its face, in GeTe, GeTe at 3.0 Å", "CuRhO₂ ends, before relaxing and in one cell of its face, in O, CuRh at 0.5 Å, O at 1.1 Å, O at 2.5 Å"], "other_endings": [], "bonding": "shortest distance across 1.97 Å (O–Ge, the film's atom first); contacts within 1.17 times their covalent radii and 0.7 Å of both atoms' shortest: O–Ge 2.8 per nm² at 1.97 Å, Rh–Ge 2.8 per nm² at 2.39 Å, Rh–Te 2.8 per nm² at 2.67 Å", "structure": {"cell_A": [[4.204, 4.204, 0.0], [-4.204, 4.204, 0.0], [0.0, 0.0, 60.48]], "symbols": "Ge Te Ge Te Ge Te Ge Te Ge Te Ge Te Ge Te Ge Te Ge Te Ge Te Ge Te Ge Te Ge Te Ge Te Ge Te Ge Te O Cu Rh O O Cu Rh O O Cu Rh O O Cu Rh O O Cu Rh O O Cu Rh O O Cu Rh O O Cu Rh O O Cu Rh O O Cu Rh O O Cu Rh O O Cu Rh O O Cu Rh O O Cu Rh O O Cu Rh O O Cu Rh O O Cu Rh O O Cu Rh O", "substrate_atoms": 32, "positions_from_the_learned_potential_A": [[2.1, 2.27, 8.06], [0.0, 8.29, 7.89], [-0.0, 0.09, 10.72], [-2.1, 6.2, 10.84], [2.1, 2.1, 13.87], [0.0, 0.0, 13.87], [0.0, 0.0, 16.84], [2.1, 2.1, 16.84], [2.1, 2.1, 19.81], [0.0, 0.0, 19.81], [0.0, 0.0, 22.78], [2.1, 2.1, 22.78], [-2.1, 6.06, 25.68], [-4.18, 4.2, 25.72], [3.95, 4.38, 28.99], [1.92, 2.28, 28.78], [-2.1, 2.27, 8.06], [0.0, 4.08, 7.89], [-0.0, 4.3, 10.72], [2.1, 6.2, 10.84], [2.1, 6.31, 13.87], [0.0, 4.2, 13.87], [-0.0, 4.2, 16.84], [2.1, 6.31, 16.84], [2.1, 6.31, 19.81], [-0.0, 4.2, 19.81], [-0.0, 4.2, 22.78], [2.1, 6.31, 22.78], [2.06, 6.06, 25.81], [-0.03, 4.21, 25.7], [-0.0, 4.96, 29.26], [-2.03, 2.23, 28.51], [0.11, 1.79, 52.59], [-1.06, 2.96, 51.87], [-0.09, 8.3, 52.07], [-2.31, 4.22, 51.48], [3.84, 4.38, 50.1], [2.59, 5.63, 49.59], [-2.65, 4.56, 49.5], [1.39, 6.83, 48.91], [-2.97, 4.89, 47.5], [0.01, 1.9, 46.91], [1.07, 7.15, 46.91], [-1.2, 3.11, 46.32], [0.74, 7.48, 44.92], [3.72, 4.49, 44.33], [-1.53, 3.44, 44.33], [2.51, 5.71, 43.74], [-1.86, 3.77, 42.34], [-3.07, 4.98, 41.74], [2.18, 6.04, 41.75], [-0.09, 2.0, 41.16], [1.85, 6.37, 39.76], [0.64, 7.58, 39.16], [-0.41, 2.33, 39.17], [3.63, 4.59, 38.58], [1.36, 4.76, 37.17], [-1.96, 3.87, 36.58], [3.3, 4.92, 36.58], [-3.17, 5.08, 35.99], [2.97, 5.25, 34.6], [1.75, 6.48, 34.05], [0.7, 1.21, 34.0], [0.53, 7.68, 33.49], [2.47, 3.7, 32.04], [-0.95, 2.85, 31.69], [0.16, 8.09, 31.31], [-2.09, 4.05, 30.96], [2.22, 3.89, 52.59], [1.05, 5.06, 51.87], [-2.19, 6.2, 52.07], [-0.21, 6.32, 51.48], [1.73, 2.28, 50.1], [0.49, 3.53, 49.59], [-0.54, 6.66, 49.5], [-0.71, 4.73, 48.91], [-0.87, 6.99, 47.5], [2.11, 4.0, 46.91], [-1.04, 5.05, 46.91], [0.9, 5.22, 46.32], [-1.36, 5.38, 44.92], [1.62, 2.39, 44.33], [0.57, 5.54, 44.33], [0.41, 3.61, 43.74], [0.25, 5.87, 42.34], [-0.97, 7.09, 41.74], [0.08, 3.94, 41.75], [2.02, 4.1, 41.16], [-0.25, 4.26, 39.76], [-1.47, 5.48, 39.16], [1.69, 4.43, 39.17], [1.52, 2.49, 38.58], [-0.74, 2.66, 37.17], [0.14, 5.97, 36.58], [1.2, 2.82, 36.58], [-1.07, 7.19, 35.99], [0.86, 3.16, 34.59], [-0.36, 4.37, 33.99], [2.81, 3.32, 34.01], [-1.58, 5.6, 33.43], [0.33, 1.58, 32.02], [1.21, 4.98, 31.76], [-1.95, 5.98, 31.4], [0.01, 6.08, 30.91]], "relaxed_positions_A": [[2.1, 2.27, 8.06], [0.0, 8.29, 7.89], [-0.0, 0.09, 10.72], [-2.1, 6.2, 10.84], [2.1, 2.1, 13.87], [0.0, 0.0, 13.87], [0.0, 0.0, 16.84], [2.1, 2.1, 16.84], [2.1, 2.1, 19.81], [0.0, 0.0, 19.81], [0.0, 0.0, 22.78], [2.1, 2.1, 22.78], [-2.1, 6.06, 25.68], [-4.15, 4.17, 25.76], [3.7, 4.37, 29.08], [1.92, 2.31, 28.8], [-2.1, 2.27, 8.06], [0.0, 4.08, 7.89], [-0.0, 4.3, 10.72], [2.1, 6.2, 10.84], [2.1, 6.31, 13.87], [0.0, 4.2, 13.87], [0.0, 4.2, 16.84], [2.1, 6.31, 16.84], [2.1, 6.31, 19.81], [0.0, 4.2, 19.81], [0.0, 4.2, 22.78], [2.1, 6.31, 22.78], [2.06, 6.09, 25.82], [0.01, 4.19, 25.69], [0.05, 5.01, 29.26], [-2.0, 2.32, 28.52], [0.11, 1.78, 52.6], [-1.06, 2.94, 51.88], [-0.1, 8.29, 52.08], [-2.32, 4.2, 51.49], [3.83, 4.37, 50.11], [2.58, 5.62, 49.6], [-2.65, 4.54, 49.51], [1.38, 6.82, 48.92], [-2.98, 4.87, 47.51], [0.01, 1.88, 46.92], [1.06, 7.14, 46.92], [-1.21, 3.1, 46.33], [0.73, 7.47, 44.93], [3.72, 4.48, 44.34], [-1.54, 3.43, 44.34], [2.5, 5.69, 43.75], [-1.86, 3.76, 42.35], [-3.08, 4.97, 41.75], [2.17, 6.02, 41.76], [-0.09, 1.98, 41.17], [1.85, 6.35, 39.77], [0.63, 7.56, 39.17], [-0.42, 2.31, 39.18], [3.62, 4.58, 38.59], [1.35, 4.74, 37.18], [-1.96, 3.85, 36.59], [3.29, 4.91, 36.59], [-3.18, 5.07, 36.01], [2.95, 5.25, 34.62], [1.73, 6.47, 34.02], [0.68, 1.21, 34.01], [0.51, 7.68, 33.45], [2.44, 3.7, 32.06], [-0.96, 2.87, 31.72], [0.14, 8.1, 31.33], [-2.11, 4.05, 30.97], [2.21, 3.88, 52.6], [1.04, 5.04, 51.88], [-2.2, 6.19, 52.08], [-0.22, 6.3, 51.49], [1.73, 2.27, 50.11], [0.48, 3.51, 49.6], [-0.55, 6.65, 49.51], [-0.72, 4.71, 48.92], [-0.88, 6.98, 47.51], [2.11, 3.98, 46.92], [-1.04, 5.04, 46.92], [0.89, 5.2, 46.33], [-1.37, 5.37, 44.93], [1.62, 2.37, 44.34], [0.57, 5.53, 44.34], [0.4, 3.59, 43.75], [0.24, 5.86, 42.35], [-0.98, 7.07, 41.75], [0.07, 3.92, 41.76], [2.01, 4.08, 41.17], [-0.25, 4.25, 39.77], [-1.47, 5.46, 39.17], [1.68, 4.41, 39.18], [1.52, 2.48, 38.59], [-0.75, 2.64, 37.18], [0.14, 5.96, 36.59], [1.19, 2.81, 36.59], [-1.08, 7.17, 36.01], [0.85, 3.15, 34.61], [-0.37, 4.36, 33.99], [2.79, 3.31, 34.01], [-1.59, 5.59, 33.42], [0.3, 1.59, 32.04], [1.17, 4.96, 31.77], [-1.97, 5.97, 31.4], [-0.01, 6.08, 30.92]], "largest_force_eV_per_A": 0.041}, "notes_on_the_results": {"warnings": ["The slab of CuRhO₂ carries a field, by which its levels are put 0.15 eV higher at the interface than in its middle. The values are less sure for that.", "The joined cell has next to no gap in r²SCAN, so the offsets depend on how the states there are filled."]}, "run_times": ["structure search with the learned potential PET-MAD and D3 (104 atoms): 283 s on 16 vCPUs (AMD EPYC).", "r²SCAN+rVV10 potentials and edges of a bulk crystal in our DFT code, 2 runs (2 to 4 atoms): 3 to 7 s each on 16 vCPUs (AMD EPYC).", "HSE06 band edges of a bulk crystal in our DFT code, 2 runs (2 to 4 atoms): 5 to 7 s each on 16 vCPUs (AMD EPYC).", "r²SCAN+rVV10 relaxation of a slab in our DFT code, 3 runs (32 to 104 atoms): 42 to 517 s each on 16 vCPUs (AMD EPYC, Intel Xeon).", "r²SCAN+rVV10 single point of a slab in our DFT code, 3 runs (32 to 104 atoms): 23 to 186 s each on 16 vCPUs (AMD EPYC, Intel Xeon)."]}